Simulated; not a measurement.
{"reaction": "NbF5 + HI → NbF4I + HF", "what": "Protolysis in the gas: the I of HI takes the place of F on Nb, and that leaves with its H.", "about": "One reaction of two uncharged molecules in the gas. The first is a precursor for atomic layer or chemical vapour deposition, a fragment of one or the product of its earlier exchanges, and the other a co-reactant, etchant, by-product or radical that it may meet. Such reactions run where doses overlap, and are only analogues of those on a surface. The reaction was listed by rule, so the same pair may react faster in another way, and its molecules may never have been made. Each is taken as a monomer, though some, such as BH3 and many of Al's, dimerise. Formulas show which atoms are joined, and no multiple bonds.", "method": {"program": "PySCF 2.15.1, in Gaussian basis sets with density fitting. Elements beyond Kr have scalar-relativistic core potentials, and lighter ones no relativity.", "search": "The learned potential OrbMol-v2 searched each molecule's shapes, conformers and spins. It sought the path from random guesses with the bonds half made, and by drawing the free molecules together, and followed each saddle down on both sides. Isomers of one complex are taken to interconvert freely.", "structures": "The lowest few forms of each molecule and the lowest path's saddles were relaxed in ωB97X-D3(BJ), in def2-TZVP with def2-SVP on C and H. So were that path's intermediates, and the reactants' complex and the deepest one where the potential binds them by over 34 kJ/mol, in one whole spin. That functional also gave the harmonic vibrations (by finite differences), the dipoles, the Mayer bond orders and the Hirshfeld charges, whose free atoms are spherical, spin-restricted Hartree–Fock ones.", "energies": "Single points on those structures in def2-TZVPD, with no counterpoise correction. ωB97M-V is the main method, and each molecule has the spin that is lowest in it. Open shells are unrestricted, and so is a singlet saddle, pair's complex or molecule with a partly filled d shell, where ωB97X-D3(BJ) finds that lower. Those states were tested for stability only in that functional, from which the others start. The d⁰ molecules of Cr, Ru and Os were tested too, unless a doubt says otherwise, but are taken as open shells only where all four functionals prefer that by 8 kJ/mol or more, since exact exchange favours it. Other singlet molecules are restricted and untested. r²SCAN has no exact exchange, and usually puts barriers too low. Spin–orbit coupling is left out, but for the levels of free O, OH and halogen atoms, which are from separate first-order PBE0 runs in our DFT code.", "CCSD(T)": "On restricted Hartree–Fock orbitals with a frozen core, in def2-TZVPP, plus MP2's change on going to def2-QZVPP. It isn't extrapolated to a complete basis. Transition metals' outer s and p shells, and the d shells of Ga to Br and In to I, are correlated in these valence bases with no counterpoise correction, which overbinds their saddles and complexes (by up to 26 kJ/mol, or 39%, in a few tests in MP2).", "thermal_terms": "Ideal gases at 1 bar, of rigid rotors with unscaled harmonic vibrations, each in one conformer. The entropy of modes under about 100 cm⁻¹ is damped by Grimme's formula. All the methods share these terms.", "rates": "Transition-state theory from the free reactants over each saddle, with Eckart's tunnelling. That is in series with their meeting, as hard spheres 5 Å across, and with the products' parting, by detailed balance with such a meeting (or for a single product, with its falling apart at kT/h). They're forward rates, in the limit of high pressure, with any complex in a steady state. An error of 10 kJ/mol changes one eightfold at 300 °C. The shared entropies' error can be tenfold too, and isn't in the spread."}, "known_errors": ["Against measurements on small molecules, ωB97M-V missed three of our five marks. Its reaction enthalpies are off by 7 kJ/mol on average (8%) in 27 cases with no transition metal, which passed, and by 20 (24%) in 14 with one, which missed. Its 16 rates of abstraction are off threefold on average, which passed. Its 12 other rates are off twentyfold, and their changes between like cases by 106%, which missed. The worst are its only two of transition metals: Ti(NMe2)4 with NH3 is ten million times too slow, for no known reason, and Fe(CO)4 with H2, which changes spin, 20,000 times too fast. Its 20 activation energies are off by 7 kJ/mol (42%), which missed. In that order CCSD(T), which lacks that Ti case, is off by 6%, 16%, elevenfold, eightfold and 21%. Four more cases have no calculated rate. Nearly all the rates are of silanes and germanes, and none is of Mo, W, Ru, Rh or Ir, nor of an exchange between centres, a silylation, an addition to an oxo or a transfer of O.", "In 47 random cases with a rate, most of them small, a separate search from other random starts gave one over ten times higher in 1 (2%), by 300,000 times, and over ten times lower in 2.", "DFT refines only the potential's lowest saddle for a stage, unless that fails. "], "molecules": {"NbF5": {"spin": "singlet", "reacting_bonds": ["Nb–F 1.87 Å, order 0.93"], "charges_e": ["Nb +1.16"], "dipole_D": 0.01, "symmetry_number": 6}, "HI": {"spin": "singlet", "reacting_bonds": ["H–I 1.61 Å, order 0.99"], "dipole_D": 0.51, "symmetry_number": 1}, "NbF4I": {"spin": "singlet", "reacting_bonds": ["Nb–I 2.59 Å, order 1.23"], "charges_e": ["Nb +0.98"], "dipole_D": 1.8, "symmetry_number": 2}, "HF": {"spin": "singlet", "reacting_bonds": ["H–F 0.93 Å, order 0.97"], "dipole_D": 1.9, "symmetry_number": 1}}, "reaction_enthalpy_at_298_K_kJ_mol": {"ωB97M-V": 49.9, "PW6B95-D3(BJ)": 37.2, "PBE0-D3(BJ)": 35.9, "r²SCAN-D4": 44.4, "CCSD(T)": 35.9, "range": "14.0 kJ/mol, 34% of their mean size", "signs": "agree"}, "of_which_zero_point_kJ_mol": 6.1, "reaction_entropy_at_298_K_J_mol_K": 6.0, "ωB97M-V_reaction_free_energy_at_1_bar_kJ_mol": {"100 °C": 47.8, "200 °C": 47.5, "300 °C": 47.1, "400 °C": 46.7}, "paths": [{"whole_spin": "singlet", "tries": 192, "path": "The lowest found. A lower one may exist.", "stages": [{"saddle_between": "the reactants' complex and the products' complex, by descents in DFT", "imaginary_mode_cm-1": "826i", "enthalpy_over_the_free_reactants_at_298_K_kJ_mol": {"ωB97M-V": 44.0, "PW6B95-D3(BJ)": 42.6, "PBE0-D3(BJ)": 36.2, "r²SCAN-D4": 30.8, "CCSD(T)": 39.4, "range": "13.2 kJ/mol, 34% of their mean size", "signs": "agree"}, "of_which_zero_point_kJ_mol": -0.4, "entropy_at_298_K_J_mol_K": -138.2, "parting": ["Nb–F 2.05 Å, order 0.52", "H–I 1.81 Å, order 0.59"], "forming": ["Nb–I 2.93 Å, order 0.63", "H–F 1.26 Å, order 0.32"], "charge_on_the_first_reactants_atoms_e": -0.06, "structure_Å": "Nb 0.00 0.00 0.00; F -0.20 0.84 1.64; F 0.68 -1.59 1.11; F 1.66 0.69 -0.34; F 0.03 -1.21 -1.41; F -1.13 1.16 -0.85; I -2.25 -1.63 0.93; H -0.51 -1.97 1.28"}], "lowest_complexes_found": [{"what": "the products' complex", "enthalpy_over_the_free_reactants_at_298_K_kJ_mol": {"ωB97M-V": 18.4, "PW6B95-D3(BJ)": 12.7, "PBE0-D3(BJ)": 12.2, "r²SCAN-D4": 14.2, "range": "6.2 kJ/mol, 43% of their mean size", "signs": "agree"}, "entropy_at_298_K_J_mol_K": -123.5, "parting": ["Nb–F 2.38 Å, order 0.24", "H–I 2.59 Å, order 0.07"], "forming": ["Nb–I 2.72 Å, order 1.02", "H–F 0.95 Å, order 0.88"], "charge_on_the_first_reactants_atoms_e": -0.04}]}], "rates": {"°C": [100, 200, 300, 400], "log10_rate_constant_cm3_per_molecule_and_s": {"ωB97M-V": [-19.8, -18.3, -17.3, -16.6], "PW6B95-D3(BJ)": [-19.4, -18.1, -17.1, -16.5], "PBE0-D3(BJ)": [-18.6, -17.4, -16.6, -16.0], "r²SCAN-D4": [-18.0, -16.9, -16.1, -15.6], "CCSD(T)": [-19.0, -17.7, -16.8, -16.2], "range": [1.8, 1.4, 1.2, 1.0]}, "ωB97M-V_log10_chance_per_collision": [-10.2, -8.8, -7.8, -7.2], "ωB97M-V_limited_at_300_°C_by": "a saddle", "ωB97M-V_tunnelling_factor_at_the_highest_saddle": [1.0, 1.0, 1.0, 1.0]}, "run_times": ["search over shapes, conformers and spins, with the learned potential OrbMol-v2, 4 runs (2 to 6 atoms): 7 to 26 s each on 4 vCPUs (AMD EPYC, Intel Xeon).", "ωB97X-D3(BJ) relaxations and vibrations, and single points in four functionals, in PySCF, 2 runs (6 atoms): 133 to 665 s each on 8 vCPUs (AMD EPYC).", "ωB97X-D3(BJ) relaxations and vibrations, and single points in four functionals, in PySCF, 2 runs (2 atoms): 10 to 11 s each on 4 vCPUs (AMD EPYC).", "search for a reaction's path, with the learned potential OrbMol-v2, 2 runs (8 atoms): 188 to 210 s each on 16 vCPUs (AMD EPYC, Intel Xeon).", "ωB97X-D3(BJ) saddle search and vibrations, and single points in four functionals, in PySCF (8 atoms): 1,245 s on 8 vCPUs (Intel Xeon).", "ωB97X-D3(BJ) relaxation of a complex, its vibrations, and single points in four functionals, in PySCF (8 atoms): 560 s on 8 vCPUs (Intel Xeon).", "CCSD(T) in a triple-zeta basis, and MP2 in that and a quadruple-zeta one, in PySCF, 2 runs (6 to 8 atoms): 521 to 1,555 s each on 16 vCPUs (AMD EPYC).", "CCSD(T) in a triple-zeta basis, and MP2 in that and a quadruple-zeta one, in PySCF (6 atoms): 463 s on 8 vCPUs (AMD EPYC).", "CCSD(T) in a triple-zeta basis, and MP2 in that and a quadruple-zeta one, in PySCF, 2 runs (2 atoms): 4 to 5 s each on 4 vCPUs (AMD EPYC)."]}